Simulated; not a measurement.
{"formula": "KGdSiTe4", "space_group": "P2_1", "property": "magnetic ground state among collinear orders", "method": {"name": "r²SCAN+rVV10", "program": "dft", "known_error": "On compounds whose moments are Gd's in our tests, it told rightly whether a magnet has a net moment or is an antiferromagnet in 74 of 88, and gave a net moment to 14 of the 68 antiferromagnets. Its competing phases and elements may have used any of our builds. Put on one zero, their energies agreed within 0.13 meV per atom in nine of ten, but about one magnetic run in fifty ended in another state."}, "notes": ["The moments are spins alone, and a site's is that within a sphere whose radius is about 0.4 of its atom's shortest bond.", "The values with spin–orbit coupling rest on a further run, with no atom moved and the spins started along c. All the others leave it out.", "The gap in r²SCAN+rVV10 is typically 20 to 30% too narrow, by our tests.", "With spin–orbit coupling a gap in r²SCAN+rVV10 is usually too narrow, so it needn't be nearer the real one than the gap without."], "caution": "Some of these results are doubtful; see the notes after them.", "values": {"magnetic_order": "ferromagnetic", "kind_of_order_is_decided_in_this_method": false, "net_moment_μB_per_formula_unit": 7.0, "magnetisation_T": 0.34, "site_moments_μB": {"Gd": 7.04}, "with_spin_orbit": {"sizes_of_spin_moments_μB": {"Gd": 7.02}, "net_spin_moment_μB_per_formula_unit": 6.98}, "without_it_on_the_same_k_points": {"sizes_of_spin_moments_μB": {"Gd": 7.04}, "net_spin_moment_μB_per_formula_unit": 7.0}, "list_of_orders": [{"order": "spins opposed in none of the Gd–Gd pairs at 4.94 Å, all at 5.68 Å, all at 7.19 Å and all at 8.87 Å", "energy_meV_per_magnetic_atom": -0.3}, {"order": "spins opposed in none of the Gd–Gd pairs at 4.94 Å, all at 5.68 Å, all at 7.19 Å and none at 8.87 Å", "energy_meV_per_magnetic_atom": -0.3}, {"order": "spins opposed in half of the Gd–Gd pairs at 4.94 Å, half at 5.68 Å, none at 7.19 Å and half at 8.87 Å", "energy_meV_per_magnetic_atom": -0.1}, {"order": "spins opposed in none of the Gd–Gd pairs at 4.94 Å, none at 5.68 Å, none at 7.19 Å and all at 8.87 Å", "energy_meV_per_magnetic_atom": 0.0}, {"order": "parallel spins", "energy_meV_per_magnetic_atom": 0}, {"order": "spins opposed in all of the Gd–Gd pairs at 4.94 Å, all at 5.68 Å, none at 7.19 Å and all at 8.87 Å", "energy_meV_per_magnetic_atom": 0.3}]}, "structure": {"cell": {"a": 7.189, "b": 7.546, "c": 9.318, "beta": 107.84}, "sites": [["K", "2a", 0.2381, 0, 0.0578], ["Gd", "2a", 0.2332, 0.9982, 0.5533], ["Si", "2a", 0.2187, 0.4597, 0.3224], ["Te", "2a", 0.0124, 0.735, 0.2865], ["Te", "2a", 0.0395, 0.7222, 0.731], ["Te", "2a", 0.4185, 0.4539, 0.1473], ["Te", "2a", 0.432, 0.3945, 0.585]], "relaxed_in": "r²SCAN+rVV10", "starting_structure": "a guess, made by putting other elements into another crystal's structure, and relaxing or resizing it with learned potentials"}, "ground_state": {"method": "r²SCAN+rVV10", "program": "dft", "energy_above_hull_meV_per_atom": 10}, "notes_on_the_results": {"notes": ["By their coarse meshes of k-points, the list's energies can be several meV off.", "The lowest orders that were compared lie within 1 meV per magnetic atom of each other, so in this method the crystal would order only below about 10 K, if at all, unless other pairs of spins couple more strongly.", "The magnetic order is undecided, since the lowest states are too close to rank with confidence. One of them has opposed spins and no net moment, and the values are for another.", "No state is clearly lower than this one, of those found from ten collinear starts. The list's distances and energies, per Gd, are from rougher runs with fewer k-points, on the structure relaxed from parallel spins. With the full k-points, and relaxed only where that promised a gain, the best other state lies 0.2 meV per Gd lower. That is so slight that parallel spins are shown by convention. The gap depends on the order: in r²SCAN+rVV10 and on the same k-points, another state, with opposed spins and no net moment, has a gap that is 0.10 eV wider. The list leaves out further states, from 0.0 up."]}}